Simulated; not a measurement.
{"formula": "TlLa4Cl5", "space_group": "C2/m", "property": "magnetic ground state among collinear orders", "method": {"name": "r²SCAN+rVV10", "program": "dft", "known_error": "On oxides and halides that come out as metals without a U in our tests, it told rightly whether a magnet has a net moment or is an antiferromagnet in 25 of 44, and gave moments to 32 of 38 that have no magnetic order. Its competing phases and elements may have used any of our builds. Put on one zero, their energies agreed within 0.13 meV per atom in nine of ten, but about one magnetic run in fifty ended in another state."}, "notes": ["The moments are spins alone, and a site's is that within a sphere whose radius is about 0.4 of its atom's shortest bond.", "A label such as La1 counts that element's sites, in the structure's order.", "The values leave out spin–orbit coupling.", "Without a U, r²SCAN+rVV10 can turn an insulating oxide or halide with moments into a metal.", "r²SCAN+rVV10 can give a metal moments that are too large, or that the real one lacks, and can choose the wrong order."], "caution": "Some of these results are doubtful; see the notes after them.", "values": {"magnetic_order": "antiferromagnetic", "kind_of_order_is_decided_in_this_method": true, "net_moment_μB_per_formula_unit": 0.0, "site_moments_μB": {"La1": [0.09, -0.09]}, "list_of_orders": [{"order": "spins opposed in none of the La1–La1 pairs at 3.76 Å, all at 6.34 Å and none at 7.40 Å (0.3 μB on La)", "energy_meV_per_magnetic_atom": -19.8}, {"order": "the ground state's order (spins opposed in all of the La1–La1 pairs at 3.76 Å, all at 6.34 Å and all at 7.40 Å)", "energy_meV_per_magnetic_atom": -19.0}, {"order": "spins opposed in none of the La1–La1 pairs at 3.76 Å, all at 6.34 Å and all at 7.40 Å (0.3 μB on La)", "energy_meV_per_magnetic_atom": -18.4}, {"order": "spins opposed in all of the La1–La1 pairs at 3.76 Å, all at 6.34 Å and none at 7.40 Å", "energy_meV_per_magnetic_atom": -18.1}, {"order": "parallel spins (0.3 μB on La)", "energy_meV_per_magnetic_atom": 0}]}, "structure": {"cell": {"a": 18.292, "b": 4.044, "c": 8.823, "beta": 110.32}, "sites": [["La", "4i", 0.1812, 0, 0.0672], ["La", "4i", 0.5293, 0, 0.2833], ["Tl", "2a", 0, 0, 0], ["Cl", "2c", 0, 0, 0.5], ["Cl", "4i", 0.3563, 0, 0.2057], ["Cl", "4i", 0.3079, 0, 0.6786]], "relaxed_in": "r²SCAN+rVV10", "starting_structure": "a guess, made by putting other elements into a known structure and scaling its cell"}, "ground_state": {"method": "r²SCAN+rVV10", "program": "dft", "energy_above_hull_meV_per_atom": 98}, "notes_on_the_results": {"notes": ["By their coarse meshes of k-points, the list's energies can be several meV off.", "The crystal's relaxation moved far from the starting structure.", "Spins are opposed in all of the La1–La1 pairs at 3.73 Å and in none at 4.04 Å. The spins form alternating (100) layers, 2.4 to 6.2 Å apart.", "This is the lowest state found from 11 collinear starts. The list's distances and energies, per magnetic atom, are from rougher runs with fewer k-points, on the structure relaxed from parallel spins. With the two compared states relaxed and with the full k-points, this state lies 19.1 meV per magnetic atom below parallel spins. The order that is lowest in the list has no final run to set against this one, so the pattern of the opposed spins is in doubt. The list leaves out further states, from +0.5 up. The atoms that count as magnetic here are half of the La.", "Spin–orbit coupling takes the ground state's density of states at the Fermi level from 0.13 to 0.09 per eV per atom."]}}